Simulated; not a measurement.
{"material": "Pm-3m RuAl(100) on P-4m2 AlGaAs₂(100) [zincblende (110)]", "family": "metals on semiconductors and insulators", "design": {"substrate": "AlGaAs2", "film": "RuAl", "fit": 1}, "method": "One abrupt interface between two stoichiometric slabs in vacuum, at 0 K, with the film strained to the substrate. Indices are on the axes of each space group's standard setting. Each crystal was relaxed beforehand in r²SCAN+rVV10 in VASP. The learned potential PET-MAD ranked its faces and endings, and with D3 chose the arrangement, and but for magnetic metals and some other magnets set the film's thinning and inner displacements and each slab's far face, which DFT holds as they are. r²SCAN+rVV10 in our DFT code (PAW, 480 eV, dipole correction) relaxed up to 6 Å on each side of the interface, and the same atoms of each slab alone, for up to three pairs of endings. The values are those of the pair with the highest work of separation less the cost of its two cuts, which is the potential's less what the bare slabs gain in DFT. Band edges are those of the unstrained bulk crystals in HSE06, plus any spin–orbit shift from r²SCAN in VASP, lined up by the atoms' potentials in each slab's middle, and followed to the interface along any field there.", "check_against_measurements": {"summary": "The barriers were compared with published measurements on 249 pairs, whatever face was measured and with a pair's two barriers related by its measured gap, and were 0.45 eV off for electrons and 0.53 for holes (root mean square), with the largest misses on wide gaps. Their differences between two substrates under one metal beat predicting none, though for electrons only narrowly without the gaps of over 5 eV, but those between two metals on one substrate didn't: they were 0.44 eV off against 0.38, though 70% of those measured at 0.2 eV or more had the right sign. The works were compared with those of 62 pairs, mostly from liquid drops on ceramics or glass and then raised by 28% (the median by which the solid metals' calculated surface energies exceed their liquids' measured surface tensions), and were 0.76 J/m² too high on average, most of all on nitrides, SiC and diamond, and their differences were worse than predicting none (1.04 against 0.54 J/m²). The dipole is unchecked. Where two metals' barriers were calculated to differ by 0.65 eV or more, the measured difference was typically a third of that, so a ranking of metals is the calculation's, and may not hold in real contacts. The 25 electron barriers that were calculated at 0.6 eV or less, with 1.5 eV or more for holes, were 0.5 eV too low on average. About a fifth of the library was added after this comparison: most of its magnets, ordered alloys and semimetals, every crystal of over 24 atoms, and those with Pr, Nd or a noble gas. Eleven electron barriers with those metals, seven of them Cr's, were then 0.77 eV off, or 0.43 without Cr on BN, which was 2.2 eV too low. Three more were stopped unfinished.", "properties": {"electron barrier": {"bar": "missed, with an error in a change of substrate of 0.63 eV, against a bar of 0.40 and 1.31 for predicting no change", "least_change_taken_as_resolved": "0.65 eV"}, "hole barrier": {"bar": "missed, with an error in a change of substrate of 0.80 eV, against a bar of 0.40 and 1.71 for predicting no change", "least_change_taken_as_resolved": "0.8 eV"}}, "failed": {"a barrier's change between two metals on one substrate": "an error of 0.44 eV, against a bar of 0.40 and 0.38 for predicting no change", "work of separation": "an error in a change of 1.04 J/m², against a bar of 0.45 and 0.54 for predicting no change"}}, "known_limit": "Against measurements of liquid metals on crystals with a gap, this method's works of separation did worse than predicting no change. They are those of ideal, clean faces, and can be many times the measured ones, above all on diamond, SiC and nitrides.", "warnings": ["Under this face, AlGaAs₂'s ordered cell has planes with unlike shares of Ga and Al, where a random alloy's are alike. So its bare levels and the values belong to this ordering and ending, and needn't be the alloy's.", "AlGaAs₂ is a small ordered cell, which stands for a crystal whose mixed atoms are usually disordered. Its gap and band edges may differ from a random one's by a few tenths of an eV.", "Nothing tests how far the two crystals would react in time, or whether this interface could be grown. Other faces, endings or oxygen contents can give very different values."], "caution": "Some of these results are doubtful; see the notes after them.", "substrate": {"formula": "AlGaAs2", "space_group": "P-4m2", "lattice_lengths_A": [3.996, 3.996, 5.672], "face": "(100)", "cells_in_the_ending": 1, "outer_planes_before_relaxing": "AlAs, GaAs at 2.0 Å", "on_the_relaxed_bare_face": "each element's outermost atom lies at a depth of 0.0 Å for As, 0.7 Å for Al and 2.1 Å for Ga", "hse06_gap_eV": 1.75, "r2scan_rvv10_gap_without_spin_orbit_coupling_eV": 1.46, "spin_orbit_coupling_included": true, "bare_ionisation_energy_eV": 5.41, "bare_electron_affinity_eV": 3.66}, "film": {"formula": "RuAl", "space_group": "Pm-3m", "lattice_lengths_A": [2.979, 2.979, 2.979], "face": "(100)", "cells_in_the_ending": 1, "outer_planes_before_relaxing": "Ru, Al at 1.5 Å, Ru at 3.0 Å", "on_the_relaxed_bare_face": "each element's outermost atom lies at a depth of 0.0 Å for Ru and 1.3 Å for Al", "note": "The lattice lengths are the unstrained crystal's, and the bare levels the strained film's.", "bare_work_function_eV": 4.53}, "fit": "8 cells of RuAl(100) on 3 of AlGaAs₂(100), with [010] along [001], in 68.0 Å² and 136 atoms; the film is strained by +0.6% and −4.8% in the plane and +2.4% along its normal", "values": {"electron_barrier_eV": 0.94, "hole_barrier_eV": 0.81, "work_of_separation_J_per_m2": 4.02, "shortest_distance_across_A": 2.4, "interface_dipole_eV": -0.07}, "standard_errors": {}, "definitions": {"electron_barrier_eV": "The substrate's conduction edge less the Fermi level.", "hole_barrier_eV": "The Fermi level less the substrate's valence edge.", "work_of_separation_J_per_m2": "The energy to part the interface into two relaxed slabs, with the film still strained.", "shortest_distance_across_A": "The shortest distance between an atom of the substrate and one of the film.", "interface_dipole_eV": "How far joining raises the film's levels against the substrate's, from where a common vacuum level puts them."}, "search": ["the learned potential PET-MAD, with D3's dispersion, relaxed 32 placings of 4 pairs of endings, and has a work of separation of 4.10 J/m² for this one", "AlGaAs₂ ends, before relaxing and in one cell of its face, in AlAs, GaAs at 2.0 Å", "RuAl ends, before relaxing and in one cell of its face, in Ru, Al at 1.5 Å, Ru at 3.0 Å", "AlGaAs₂'s indices are on its ordered cell's axes, and its (100) is the (110) face of its parent zincblende"], "other_endings": ["in the same DFT with AlGaAs₂ ending in GaAs, AlAs at 2.0 Å, which ranks 0.26 J/m² behind: electron barrier 0.93 eV, hole barrier 0.82 eV, dipole −0.15 eV and work of separation 3.76 J/m², with a bare ionisation energy of 5.50 eV for AlGaAs₂ and Ru–As nearest across (its joined cell's furthest atom, of Ga, moved 1.28 Å; less sure, for a rearranged joined cell and the start of a reaction or of mixing)"], "bonding": "shortest distance across 2.40 Å (Ru–As, the film's atom first); contacts within 1.17 times their covalent radii and 0.7 Å of both atoms' shortest: Ru–As 17.6 per nm² at 2.40–2.62 Å, Ru–Al 17.6 per nm² at 2.47–2.55 Å", "structure": {"cell_A": [[0.0, 5.672, 0.0], [-11.988, 0.0, 0.0], [0.0, 0.0, 48.0]], "symbols": "Ga As Al As Ga As Al As Ga As Al As Ga As Al As Ga As Al As Ga As Al As Ga As Al As Ga As Al As Ga As Al As Ga As Al As Ga As Al As Ga As Al As Ga As Al As Ga As Al As Ga As Al As Ga As Al As Ga As Al As Ga As Al As Al Ru Al Ru Al Ru Al Ru Al Ru Al Ru Al Ru Al Ru Al Ru Al Ru Al Ru Al Ru Al Ru Al Ru Al Ru Al Ru Al Ru Al Ru Al Ru Al Ru Al Ru Al Ru Al Ru Al Ru Al Ru Al Ru Al Ru Al Ru Al Ru Al Ru Al Ru Al Ru", "substrate_atoms": 72, "positions_from_the_learned_potential_A": [[-7.99, 5.25, 7.55], [-6.0, 4.08, 6.86], [-5.99, 2.85, 8.99], [-7.99, 1.43, 9.11], [-7.99, 5.65, 11.11], [-5.99, 4.22, 11.06], [-5.99, 2.84, 13.08], [-7.99, 1.42, 13.08], [-7.99, 0.0, 15.08], [-5.99, 4.25, 15.08], [-5.99, 2.84, 17.08], [-7.99, 1.42, 17.08], [-7.99, 0.0, 19.08], [-5.99, 4.25, 19.08], [-5.99, 2.84, 21.08], [-7.99, 1.42, 21.08], [-7.99, 0.0, 23.07], [-5.99, 4.25, 23.07], [-6.02, 2.78, 25.02], [-7.99, 1.33, 25.13], [-7.99, 5.46, 27.09], [-5.94, 4.08, 27.06], [-5.01, 3.62, 29.34], [-7.99, 0.83, 29.34], [-4.0, 5.25, 7.55], [-2.0, 4.08, 6.86], [-2.0, 2.85, 8.99], [-4.0, 1.43, 9.11], [-3.99, 5.65, 11.11], [-2.0, 4.22, 11.06], [-2.0, 2.84, 13.08], [-4.0, 1.42, 13.08], [-4.0, 0.0, 15.08], [-2.0, 4.25, 15.08], [-2.0, 2.84, 17.08], [-4.0, 1.42, 17.08], [-4.0, 0.0, 19.08], [-2.0, 4.25, 19.08], [-2.0, 2.84, 21.08], [-4.0, 1.42, 21.08], [-4.0, 0.0, 23.07], [-2.0, 4.25, 23.07], [-2.0, 2.93, 25.12], [-3.98, 1.49, 25.03], [-4.13, 0.04, 26.95], [-2.0, 4.45, 27.07], [-2.0, 3.62, 29.37], [-4.8, 0.84, 29.31], [-0.0, 5.25, 7.55], [-9.99, 4.08, 6.86], [-9.99, 2.85, 8.99], [-0.0, 1.43, 9.11], [-11.98, 5.65, 11.11], [-9.99, 4.22, 11.06], [-9.99, 2.84, 13.08], [0.0, 1.42, 13.08], [0.0, 0.0, 15.08], [-9.99, 4.25, 15.08], [-9.99, 2.84, 17.08], [0.0, 1.42, 17.08], [0.0, 0.0, 19.08], [-9.99, 4.25, 19.08], [-9.99, 2.84, 21.08], [0.0, 1.42, 21.08], [0.0, 0.0, 23.07], [-9.99, 4.25, 23.07], [-9.97, 2.78, 25.02], [-0.02, 1.49, 25.03], [-11.85, 0.03, 26.95], [-10.04, 4.07, 27.07], [-10.97, 3.62, 29.34], [-11.18, 0.84, 29.31], [-10.99, 3.64, 41.14], [-0.5, 2.22, 39.82], [-10.99, 3.64, 38.26], [-0.5, 2.22, 36.78], [-10.99, 3.64, 35.27], [-0.5, 2.22, 33.78], [-11.01, 3.64, 32.25], [-0.51, 2.21, 30.76], [-7.99, 3.64, 41.14], [-9.49, 2.22, 39.82], [-7.99, 3.64, 38.26], [-9.49, 2.22, 36.78], [-7.99, 3.64, 35.27], [-9.49, 2.24, 33.75], [-7.99, 3.64, 32.21], [-9.49, 2.2, 30.68], [-5.0, 3.64, 41.14], [-6.5, 2.22, 39.82], [-5.0, 3.64, 38.26], [-6.5, 2.22, 36.78], [-5.0, 3.64, 35.27], [-6.5, 2.24, 33.75], [-4.97, 3.64, 32.25], [-6.49, 2.2, 30.68], [-2.0, 3.64, 41.14], [-3.5, 2.22, 39.82], [-2.0, 3.64, 38.26], [-3.5, 2.22, 36.78], [-2.0, 3.64, 35.27], [-3.5, 2.22, 33.78], [-2.0, 3.65, 32.32], [-3.48, 2.21, 30.76], [-10.99, 0.81, 41.14], [-0.5, 5.06, 39.82], [-10.99, 0.81, 38.26], [-0.5, 5.06, 36.78], [-10.98, 0.81, 35.27], [-0.49, 5.07, 33.77], [-10.95, 0.81, 32.28], [-0.49, 5.08, 30.76], [-7.99, 0.81, 41.14], [-9.49, 5.06, 39.82], [-7.99, 0.81, 38.26], [-9.49, 5.06, 36.78], [-7.99, 0.81, 35.26], [-9.49, 5.05, 33.75], [-7.99, 0.8, 32.29], [-9.49, 5.07, 30.68], [-5.0, 0.81, 41.14], [-6.5, 5.06, 39.82], [-5.0, 0.81, 38.26], [-6.5, 5.06, 36.78], [-5.01, 0.81, 35.27], [-6.5, 5.05, 33.75], [-5.04, 0.81, 32.28], [-6.5, 5.08, 30.69], [-2.0, 0.81, 41.14], [-3.5, 5.06, 39.82], [-2.0, 0.81, 38.26], [-3.5, 5.06, 36.78], [-2.0, 0.81, 35.27], [-3.5, 5.07, 33.77], [-2.0, 0.81, 32.27], [-3.51, 5.09, 30.77]], "relaxed_positions_A": [[-7.99, 5.25, 7.55], [-6.0, 4.08, 6.86], [-5.99, 2.85, 8.99], [-7.99, 1.43, 9.11], [-7.99, 5.65, 11.11], [-5.99, 4.22, 11.06], [-5.99, 2.84, 13.08], [-7.99, 1.42, 13.08], [-7.99, 0.0, 15.08], [-5.99, 4.25, 15.08], [-5.99, 2.84, 17.08], [-7.99, 1.42, 17.08], [-7.99, 0.0, 19.08], [-5.99, 4.25, 19.08], [-5.99, 2.84, 21.08], [-7.99, 1.42, 21.08], [-7.99, 0.0, 23.07], [-5.99, 4.25, 23.07], [-6.02, 2.79, 25.04], [-7.99, 1.33, 25.12], [-7.99, 5.47, 27.08], [-5.94, 4.08, 27.08], [-4.98, 3.62, 29.37], [-7.99, 0.83, 29.33], [-4.0, 5.25, 7.55], [-2.0, 4.08, 6.86], [-2.0, 2.85, 8.99], [-4.0, 1.43, 9.11], [-3.99, 5.65, 11.11], [-2.0, 4.22, 11.06], [-2.0, 2.84, 13.08], [-4.0, 1.42, 13.08], [-4.0, 0.0, 15.08], [-2.0, 4.25, 15.08], [-2.0, 2.84, 17.08], [-4.0, 1.42, 17.08], [-4.0, 0.0, 19.08], [-2.0, 4.25, 19.08], [-2.0, 2.84, 21.08], [-4.0, 1.42, 21.08], [-4.0, 0.0, 23.07], [-2.0, 4.25, 23.07], [-2.0, 2.94, 25.13], [-3.98, 1.5, 25.02], [-4.15, 0.05, 26.94], [-2.0, 4.48, 27.06], [-2.0, 3.63, 29.36], [-4.81, 0.82, 29.33], [-0.0, 5.25, 7.55], [-9.99, 4.08, 6.86], [-9.99, 2.85, 8.99], [-0.0, 1.43, 9.11], [-11.98, 5.65, 11.11], [-9.99, 4.22, 11.06], [-9.99, 2.84, 13.08], [0.0, 1.42, 13.08], [0.0, 0.0, 15.08], [-9.99, 4.25, 15.08], [-9.99, 2.84, 17.08], [0.0, 1.42, 17.08], [0.0, 0.0, 19.08], [-9.99, 4.25, 19.08], [-9.99, 2.84, 21.08], [0.0, 1.42, 21.08], [0.0, 0.0, 23.07], [-9.99, 4.25, 23.07], [-9.97, 2.79, 25.04], [-0.02, 1.5, 25.02], [-11.83, 0.05, 26.94], [-10.04, 4.08, 27.08], [-11.01, 3.62, 29.37], [-11.17, 0.82, 29.33], [-10.99, 3.64, 41.2], [-0.5, 2.22, 39.87], [-10.99, 3.64, 38.32], [-0.5, 2.22, 36.83], [-10.99, 3.64, 35.33], [-0.48, 2.21, 33.82], [-11.03, 3.63, 32.26], [-0.54, 2.18, 30.77], [-7.99, 3.64, 41.2], [-9.49, 2.22, 39.87], [-7.99, 3.64, 38.32], [-9.49, 2.22, 36.83], [-7.99, 3.64, 35.33], [-9.49, 2.24, 33.8], [-7.99, 3.63, 32.24], [-9.47, 2.21, 30.69], [-4.99, 3.64, 41.2], [-6.49, 2.22, 39.87], [-4.99, 3.64, 38.32], [-6.49, 2.22, 36.83], [-4.99, 3.64, 35.33], [-6.49, 2.24, 33.8], [-4.95, 3.63, 32.26], [-6.52, 2.21, 30.69], [-2.0, 3.64, 41.2], [-3.5, 2.22, 39.87], [-2.0, 3.64, 38.32], [-3.5, 2.22, 36.83], [-2.0, 3.64, 35.31], [-3.52, 2.21, 33.82], [-2.0, 3.64, 32.37], [-3.45, 2.18, 30.77], [-10.99, 0.8, 41.2], [-0.5, 5.05, 39.87], [-10.99, 0.8, 38.32], [-0.5, 5.06, 36.83], [-10.97, 0.8, 35.33], [-0.48, 5.06, 33.82], [-10.92, 0.8, 32.3], [-0.53, 5.1, 30.8], [-7.99, 0.8, 41.2], [-9.49, 5.05, 39.87], [-7.99, 0.8, 38.32], [-9.49, 5.06, 36.83], [-7.99, 0.8, 35.3], [-9.49, 5.04, 33.8], [-7.99, 0.8, 32.34], [-9.46, 5.06, 30.7], [-4.99, 0.8, 41.2], [-6.49, 5.05, 39.87], [-4.99, 0.8, 38.32], [-6.49, 5.06, 36.83], [-5.01, 0.8, 35.33], [-6.49, 5.04, 33.8], [-5.06, 0.8, 32.3], [-6.52, 5.06, 30.7], [-2.0, 0.8, 41.2], [-3.5, 5.05, 39.87], [-2.0, 0.8, 38.32], [-3.5, 5.06, 36.83], [-2.0, 0.8, 35.32], [-3.52, 5.06, 33.82], [-2.0, 0.8, 32.34], [-3.47, 5.1, 30.8]], "largest_force_eV_per_A": 0.044}, "notes_on_the_results": {"warnings": ["The joined cell has rearranged, moving an atom of Al in AlGaAs₂ by 1.3 Å, and another search could end elsewhere.", "The crystals have begun to react or mix, and the values include that. These atoms have lost at least half of their shortest bonds to their own crystal, and are bonded to the other: 1 As of AlGaAs₂ (from Al to Ru) and 1 Al of AlGaAs₂ (from As to Ru)."]}, "run_times": ["structure search with the learned potential PET-MAD and D3 (136 atoms): 368 s on 16 vCPUs (AMD EPYC).", "r²SCAN+rVV10 potentials and edges of a bulk crystal in our DFT code (4 atoms): 7 s on 16 vCPUs (Intel Xeon).", "HSE06 band edges of a bulk crystal in our DFT code (4 atoms): 9 s on 16 vCPUs (AMD EPYC).", "r²SCAN+rVV10 relaxation of a slab in our DFT code, 5 runs (64 to 136 atoms): 49 to 454 s each on 16 vCPUs (AMD EPYC, Intel Xeon).", "r²SCAN+rVV10 single point of a slab in our DFT code, 5 runs (64 to 136 atoms): 121 to 553 s each on 16 vCPUs (AMD EPYC, Intel Xeon)."]}